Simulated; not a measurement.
{"subject": "Diffusion of Ag in place of Al, with one Al vacancy, along the Σ3 (112)[1-10] symmetric tilt boundary of Al3Sc (L12)", "series": ["Vacancies, alone or with a guest, diffusing along the Σ3 (112)[1-10] symmetric tilt boundary of Al3Sc (L12), in which the moving element changes", "Diffusion of Ag in place of Al, with one Al vacancy, along grain boundaries of Al3Sc (L12), in which the boundary changes"], "method": "Plane-wave PAW r²SCAN, at a cutoff of 420 eV, with no spin–orbit coupling, zero-point energy, tunnelling or entropy. The periodic cell has 240 sites and one defect, 13.6 Å from its images. Its size is fixed, as are the atoms at its second boundary, 12.8 Å away. The perfect crystal's cell has 108 sites, and meshes that are about as dense. A learned potential proposed the defect's forms and the hops between them, some of several atoms at once, within about 4.5 Å of the boundary. An optimiser of ours then relaxed on r²SCAN's forces the forms that might be lowest, and the forms and saddles of the lowest routes, aiming at 0.03 eV/Å, on 2 k-points and with a Gaussian smearing of 0.25 eV. Those runs had no spin. It passed by those of the host's hops that the potential, corrected by the case's DFT results, put about 0.3 eV or more under their route's top. Hops in which atoms pass from site to site in a ring round the cell, or that take an antisite about half its width from the rest of the defect, were left out. Each relaxed hop was traced from end to end, in steps that move no atom by more than about 1 Å, so a short one may have no points but its ends and its top. No frequencies were calculated. Each energy is a single point on 15 k-points, with a search for lower electronic states, extrapolated from a smearing of 0.15 eV. There the program solves a few k-points and interpolates to the rest, and the search's trials take a coarser mesh. The other methods are such single points on r²SCAN's deciding structures, on 15 k-points, scaled to their own volume of Al3Sc: PBEsol (330 eV, lengths × 0.9961) and RPBE (330 eV, lengths × 1.0128). Lengths, charges and moments are r²SCAN's. A route is a chain of hops that carries Ag on without end, at least partly along the named direction, and its migration barrier is its highest point over that defect's lowest form. A guest and its vacancy or extra atom travel together, within about half the cell's width, so routes on which they part are left out. Of the host's atoms only Al was sent from site to site, so forms and routes with antisites weren't sought, though any that turned up count. They could raise or lower the barrier. Each migration barrier counts from the lowest state in its own cell, so where the boundary binds the mover it can have a higher one than the crystal and still carry more.", "known_errors": "In random cases without a gap, a second search, twice as hard and on another potential, changed the easiest direction's value by 0.03 eV on average (2% of the mean value), and by over 0.1 eV in 4 of 32, and the other direction's by 0.02 eV on average (1% of the mean value), and by over 0.1 eV in 3 of 32. In tests, mostly of metals' grain boundaries, a new search in a cell of about twice the area changed the easiest direction's value by 0.15 eV on average (8% of the mean value), and by over 0.1 eV in 7 of 12, and the other direction's by 0.13 eV on average (6% of the mean value), and by over 0.1 eV in 3 of 11. One ordered boundary or interface at 0 K isn't a real one, which is more disordered and has many routes. ", "lab_check": "Too few measurements could be compared to pass or fail our migration barriers in conducting compounds. The mean error of r²SCAN was 1.56 eV for 3 loosely measured activation energies of guests in films of TiN (205% of their size, with all of ours too high). Such measurements disagree widely, and a film may have open gaps between its grains.", "clean_boundary": {"method": "r²SCAN", "crystal": "L12", "sigma": 3, "disorientation_deg": 60.0, "energy_J_m2": 0.94, "excess_volume_A": 0.29, "roomiest_hole_radius_A": 2.17, "roomiest_hole_radius_in_the_bulk_A": 2.04, "repeat_in_coincidence_cells": 2, "found_by": "A search of 9,263 trials on interatomic potentials, ranked by the learned PET-MAD, varied the grains' slide, the boundary's number of atoms and its repeat, at the crystal's composition. r²SCAN relaxed the lowest candidates, and this is the lowest of those that ended soundly, or the simplest that ties with it. Another form lies within 3% of its energy.", "parted_faces": "That work of separation is to the faces that its cut leaves. "}, "in_the_perfect_crystal": [{"defect": "Ag in place of Al, with one Al vacancy", "searched": {"PET-MAD": {"starts": 30, "forms": 11, "paths": 33}, "r²SCAN": {"forms": 10, "paths": 8, "further_tops_looked_at": 7}}, "forms": [{"form": "A", "Ag": {"neighbours_A": {"Al": [2.86, 2.86, 2.86, 2.86, 2.87, 2.87, 2.87, 2.87], "Sc": [2.95, 2.95, 2.95, 2.96]}, "next_atom_beyond_those_A": 4.08, "Voronoi_volume_A3": 17.1, "from_the_nearest_Al_site_A": 0.0, "Bader_charge_e": -1.29}, "emptiest_Al_site_before_it_was_emptied": {"neighbours_A": {"Sc": [2.89, 2.89, 2.89, 2.89], "Al": [2.89, 2.89, 2.89, 2.89, 2.89, 2.89, 2.89, 2.89]}, "next_atom_beyond_those_A": 4.09, "Voronoi_volume_A3": 17.1}, "nearest_atom_to_that_site_now_A": 2.86, "Ag_to_that_A": 7.65, "over_the_lowest_form_eV": {"r²SCAN": 0.0}}, {"form": "B", "Ag": {"neighbours_A": {"Al": [2.86, 2.86, 2.86, 2.87, 2.87, 2.87, 2.87, 2.87], "Sc": [2.95, 2.95, 2.95, 2.95]}, "next_atom_beyond_those_A": 4.08, "Voronoi_volume_A3": 17.1, "from_the_nearest_Al_site_A": 0.0, "Bader_charge_e": -1.28}, "emptiest_Al_site_before_it_was_emptied": {"neighbours_A": {"Sc": [2.89, 2.89, 2.89, 2.89], "Al": [2.89, 2.89, 2.89, 2.89, 2.89, 2.89, 2.89, 2.89]}, "next_atom_beyond_those_A": 4.09, "Voronoi_volume_A3": 17.1}, "nearest_atom_to_that_site_now_A": 2.86, "Ag_to_that_A": 7.08, "over_the_lowest_form_eV": {"r²SCAN": 0.0}}, {"form": "C", "Ag": {"neighbours_A": {"Al": [2.85, 2.85, 2.86, 2.87, 2.87, 2.87, 2.87, 2.88], "Sc": [2.94, 2.94, 2.95, 2.96]}, "next_atom_beyond_those_A": 4.07, "Voronoi_volume_A3": 17.1, "from_the_nearest_Al_site_A": 0.02, "Bader_charge_e": -1.29}, "emptiest_Al_site_before_it_was_emptied": {"neighbours_A": {"Sc": [2.89, 2.89, 2.89, 2.89], "Al": [2.89, 2.89, 2.89, 2.89, 2.89, 2.89, 2.89, 2.89]}, "next_atom_beyond_those_A": 4.09, "Voronoi_volume_A3": 17.1}, "nearest_atom_to_that_site_now_A": 2.86, "Ag_to_that_A": 5.76, "over_the_lowest_form_eV": {"r²SCAN": 0.02}}, {"form": "D", "Ag": {"neighbours_A": {"Al": [2.86, 2.86, 2.86, 2.86, 2.87, 2.87, 2.89, 2.89], "Sc": [2.94, 2.94, 2.95, 2.95]}, "next_atom_beyond_those_A": 4.08, "Voronoi_volume_A3": 17.1, "from_the_nearest_Al_site_A": 0.0, "Bader_charge_e": -1.27}, "emptiest_Al_site_before_it_was_emptied": {"neighbours_A": {"Sc": [2.89, 2.89, 2.89, 2.89], "Al": [2.89, 2.89, 2.89, 2.89, 2.89, 2.89, 2.89, 2.89]}, "next_atom_beyond_those_A": 4.09, "Voronoi_volume_A3": 17.1}, "nearest_atom_to_that_site_now_A": 2.86, "Ag_to_that_A": 6.46, "over_the_lowest_form_eV": {"r²SCAN": 0.05}}, {"form": "E", "Ag": {"neighbours_A": {"Al": [2.84, 2.84, 2.84, 2.84, 2.88, 2.88, 2.88, 2.88], "Sc": [2.95, 2.95, 2.95, 2.95]}, "next_atom_beyond_those_A": 4.04, "Voronoi_volume_A3": 17.0, "from_the_nearest_Al_site_A": 0.03, "Bader_charge_e": -1.28}, "emptiest_Al_site_before_it_was_emptied": {"neighbours_A": {"Sc": [2.89, 2.89, 2.89, 2.89], "Al": [2.89, 2.89, 2.89, 2.89, 2.89, 2.89, 2.89, 2.89]}, "next_atom_beyond_those_A": 4.09, "Voronoi_volume_A3": 17.1}, "nearest_atom_to_that_site_now_A": 2.86, "Ag_to_that_A": 4.12, "over_the_lowest_form_eV": {"r²SCAN": 0.08}}, {"form": "F", "Ag": {"neighbours_A": {"Al": [2.84, 2.85, 2.85, 2.85, 2.86, 2.86, 2.87], "Sc": [2.94, 2.94, 2.95, 2.95]}, "next_atom_beyond_those_A": 4.07, "Voronoi_volume_A3": 18.3, "from_the_nearest_Al_site_A": 0.02, "Bader_charge_e": -1.26}, "emptiest_Al_site_before_it_was_emptied": {"neighbours_A": {"Sc": [2.89, 2.89, 2.89, 2.89], "Al": [2.89, 2.89, 2.89, 2.89, 2.89, 2.89, 2.89, 2.89]}, "next_atom_beyond_those_A": 4.09, "Voronoi_volume_A3": 17.1}, "nearest_atom_to_that_site_now_A": 2.84, "Ag_to_that_A": 2.91, "over_the_lowest_form_eV": {"r²SCAN": 0.1}}], "main_hops": [{"hop": 1, "between_forms": ["A", "D"], "atoms_that_move_A": [["Al", 2.83]], "Al_at_the_top": {"neighbours_A": {"Al": [2.54, 2.54, 2.95, 2.95], "Sc": [2.77, 2.77]}, "next_atom_beyond_those_A": 3.43, "Voronoi_volume_A3": 21.6, "Bader_charge_e": -0.72}, "top_over_its_two_ends_eV": {"r²SCAN": [1.07, 1.02]}, "top_over_the_lowest_form_eV": {"r²SCAN": 1.07}}, {"hop": 2, "between_forms": ["one that isn't listed", "B"], "atoms_that_move_A": [["Al", 2.83]], "Al_at_the_top": {"neighbours_A": {"Al": [2.54, 2.54, 2.95, 2.96], "Sc": [2.77, 2.77]}, "next_atom_beyond_those_A": 3.42, "Voronoi_volume_A3": 21.6, "Bader_charge_e": -0.72}, "top_over_the_lowest_form_eV": {"r²SCAN": 1.07}}, {"hop": 3, "between_forms": ["F", "F"], "atoms_that_move_A": [["Ag", 2.92]], "Ag_at_the_top": {"neighbours_A": {"Al": [2.51, 2.51, 2.84, 2.86], "Sc": [2.84, 2.84]}, "next_atom_beyond_those_A": 3.53, "Voronoi_volume_A3": 21.6, "Bader_charge_e": -1.25}, "top_over_its_two_ends_eV": {"r²SCAN": [1.0, 1.0]}, "top_over_the_lowest_form_eV": {"r²SCAN": 1.1}}, {"hop": 4, "between_forms": ["E", "D"], "atoms_that_move_A": [["Al", 2.83]], "Al_at_the_top": {"neighbours_A": {"Al": [2.54, 2.54, 2.94, 2.95], "Sc": [2.77, 2.77]}, "next_atom_beyond_those_A": 3.43, "Voronoi_volume_A3": 21.6, "Bader_charge_e": -0.73}, "top_over_its_two_ends_eV": {"r²SCAN": [1.02, 1.06]}, "top_over_the_lowest_form_eV": {"r²SCAN": 1.11}}], "lowest_route_in_any_direction": {"hops_in_a_repeat": 16, "repeat_A": 4.09, "highest_hop": 4, "migration_barrier_eV": {"r²SCAN": 1.11, "PBEsol": 1.14, "RPBE": 0.96}}}], "at_the_boundary": [{"defect": "Ag in place of Al, with one Al vacancy", "searched": {"PET-MAD": {"starts": 292, "forms": 270, "paths": 347}, "r²SCAN": {"forms": 32, "paths": 24, "further_tops_looked_at": 3}}, "forms": [{"form": "A", "Ag": {"height_A": 1.85, "neighbours_A": {"Al": [2.72, 2.74, 2.74, 2.81, 2.86, 2.93, 2.94], "Sc": [2.9, 2.94, 3.01]}, "next_atom_beyond_those_A": 3.94, "Voronoi_volume_A3": 18.5, "from_the_nearest_Al_site_A": 0.05, "Bader_charge_e": -1.3}, "emptiest_Al_site_before_it_was_emptied": {"height_A": 0.87, "neighbours_A": {"Sc": [2.82, 2.82, 3.1], "Al": [2.84, 2.84, 2.9, 2.9, 2.98, 2.98, 3.04, 3.04]}, "next_atom_beyond_those_A": 3.5, "Voronoi_volume_A3": 18.5}, "nearest_atom_to_that_site_now_A": 2.72, "Ag_to_that_A": 2.8, "over_the_lowest_form_eV": {"r²SCAN": 0.0}}, {"form": "B", "Ag": {"height_A": 0.88, "neighbours_A": {"Al": [2.71, 2.74, 2.78, 2.82, 2.85, 2.9, 2.93], "Sc": [2.99, 3.0, 3.04]}, "next_atom_beyond_those_A": 3.92, "Voronoi_volume_A3": 19.0, "from_the_nearest_Al_site_A": 0.03, "Bader_charge_e": -1.23}, "emptiest_Al_site_before_it_was_emptied": {"height_A": 0.87, "neighbours_A": {"Sc": [2.82, 2.82, 3.1], "Al": [2.84, 2.84, 2.9, 2.9, 2.98, 2.98, 3.04, 3.04]}, "next_atom_beyond_those_A": 3.5, "Voronoi_volume_A3": 18.5}, "nearest_atom_to_that_site_now_A": 2.73, "Ag_to_that_A": 3.04, "over_the_lowest_form_eV": {"r²SCAN": 0.04}}, {"form": "C", "Ag": {"height_A": 1.88, "neighbours_A": {"Al": [2.65, 2.65, 2.78, 2.78, 2.82, 2.82, 3.0, 3.0], "Sc": [2.92, 2.96, 2.96]}, "next_atom_beyond_those_A": 3.9, "Voronoi_volume_A3": 17.0, "from_the_nearest_Al_site_A": 0.1, "Bader_charge_e": -1.4}, "emptiest_Al_site_before_it_was_emptied": {"height_A": 0.87, "neighbours_A": {"Sc": [2.82, 2.82, 3.1], "Al": [2.84, 2.84, 2.9, 2.9, 2.98, 2.98, 3.04, 3.04]}, "next_atom_beyond_those_A": 3.5, "Voronoi_volume_A3": 18.5}, "nearest_atom_to_that_site_now_A": 2.73, "Ag_to_that_A": 3.8, "over_the_lowest_form_eV": {"r²SCAN": 0.07}}, {"form": "D", "Ag": {"height_A": 1.82, "neighbours_A": {"Al": [2.66, 2.68, 2.7, 2.71, 2.85, 3.09], "Sc": [2.99, 2.99, 2.99, 3.19]}, "next_atom_beyond_those_A": 3.9, "Voronoi_volume_A3": 19.1, "from_the_nearest_Al_site_A": 0.06, "Bader_charge_e": -1.44}, "emptiest_Al_site_before_it_was_emptied": {"height_A": 1.86, "neighbours_A": {"Al": [2.76, 2.78, 2.81, 2.84, 2.84, 2.86, 2.93, 2.99], "Sc": [2.91, 2.91, 2.92]}, "next_atom_beyond_those_A": 3.93, "Voronoi_volume_A3": 17.4}, "nearest_atom_to_that_site_now_A": 2.62, "Ag_to_that_A": 3.04, "over_the_lowest_form_eV": {"r²SCAN": 0.33}}, {"form": "E", "Ag": {"height_A": 2.37, "neighbours_A": {"Al": [2.72, 2.77, 2.87, 2.93, 2.98, 3.04, 3.44, 3.45], "Sc": [2.85, 2.98, 3.09, 3.53]}, "next_atom_beyond_those_A": 3.97, "Voronoi_volume_A3": 20.0, "from_the_nearest_Al_site_A": 0.06, "Bader_charge_e": -1.03}, "emptiest_Al_site_before_it_was_emptied": {"height_A": 1.91, "neighbours_A": {"Al": [2.67, 2.67, 2.82, 2.82, 2.83, 2.83, 2.92, 2.92], "Sc": [2.84, 2.9, 2.9]}, "next_atom_beyond_those_A": 3.89, "Voronoi_volume_A3": 16.6}, "nearest_atom_to_that_site_now_A": 2.56, "Ag_to_that_A": 2.8, "over_the_lowest_form_eV": {"r²SCAN": 0.49}}, {"form": "F", "Ag": {"height_A": 1.89, "neighbours_A": {"Al": [2.64, 2.68, 2.79, 2.8, 2.82, 2.83, 2.84], "Sc": [2.82, 2.93, 2.95]}, "next_atom_beyond_those_A": 3.93, "Voronoi_volume_A3": 17.9, "from_the_nearest_Al_site_A": 0.1, "Bader_charge_e": -1.45}, "emptiest_Al_site_before_it_was_emptied": {"height_A": 2.32, "neighbours_A": {"Al": [2.73, 2.83, 2.84, 2.87, 2.93, 3.08, 3.17, 3.46, 3.5], "Sc": [2.83, 2.93, 3.09, 3.48]}, "next_atom_beyond_those_A": 3.93, "Voronoi_volume_A3": 18.9}, "nearest_atom_to_that_site_now_A": 2.61, "Ag_to_that_A": 2.92, "over_the_lowest_form_eV": {"r²SCAN": 0.55}}, {"form": "G", "Ag": {"height_A": 1.85, "neighbours_A": {"Al": [2.71, 2.73, 2.76, 2.77, 2.78, 2.82, 3.01], "Sc": [2.97, 2.97, 3.01]}, "next_atom_beyond_those_A": 3.88, "Voronoi_volume_A3": 18.7, "from_the_nearest_Al_site_A": 0.08, "Bader_charge_e": -1.33}, "emptiest_Al_site_before_it_was_emptied": {"height_A": 1.83, "neighbours_A": {"Al": [2.72, 2.73, 2.77, 2.78, 2.89, 2.99, 3.03], "Sc": [2.92, 2.94, 2.94, 3.18]}, "next_atom_beyond_those_A": 3.95, "Voronoi_volume_A3": 17.8}, "nearest_atom_to_that_site_now_A": 2.55, "Ag_to_that_A": 3.06, "over_the_lowest_form_eV": {"r²SCAN": 0.57}}], "main_hops": [{"hop": 1, "between_forms": ["one that isn't listed", "one that isn't listed"], "atoms_that_move_A": [["Ag", 2.77]], "Ag_at_the_top": {"height_A": 0.51, "neighbours_A": {"Al": [2.59, 2.67, 2.94, 3.07, 3.2], "Sc": [2.9]}, "next_atom_beyond_those_A": 3.35, "Voronoi_volume_A3": 22.8, "Bader_charge_e": -0.74}, "top_over_the_lowest_form_eV": {"r²SCAN": 1.03}}, {"hop": 2, "between_forms": ["F", "C"], "atoms_that_move_A": [["Al", 3.55]], "Al_at_the_top": {"height_A": 0.99, "neighbours_A": {"Al": [2.6, 2.62, 2.73, 3.01, 3.28], "Ag": [2.71], "Sc": [2.94, 3.35, 3.36]}, "next_atom_beyond_those_A": 3.77, "Voronoi_volume_A3": 22.4}, "top_over_its_two_ends_eV": {"r²SCAN": [0.51, 0.99]}, "top_over_the_lowest_form_eV": {"r²SCAN": 1.06}}, {"hop": 3, "between_forms": ["F", "E"], "atoms_that_move_A": [["Ag", 2.89]], "Ag_at_the_top": {"height_A": 2.58, "neighbours_A": {"Al": [2.53, 2.61, 2.73, 2.96], "Sc": [2.88]}, "next_atom_beyond_those_A": 3.22, "Voronoi_volume_A3": 22.5}, "top_over_its_two_ends_eV": {"r²SCAN": [0.54, 0.61]}, "top_over_the_lowest_form_eV": {"r²SCAN": 1.09}}, {"hop": 4, "between_forms": ["G", "D"], "atoms_that_move_A": [["Ag", 3.12]], "Ag_at_the_top": {"height_A": 1.43, "neighbours_A": {"Al": [2.65, 2.71, 2.71, 2.72, 2.81], "Sc": [2.86, 2.95]}, "next_atom_beyond_those_A": 3.37, "Voronoi_volume_A3": 20.9, "Bader_charge_e": -1.09}, "top_over_its_two_ends_eV": {"r²SCAN": [0.61, 0.86]}, "top_over_the_lowest_form_eV": {"r²SCAN": 1.19}}], "lowest_route_along_[1-10]": {"hops_in_a_repeat": 22, "repeat_A": {"[1-10]": 11.56, "[11-1]": 0.0}, "highest_hop": 4, "migration_barrier_eV": {"r²SCAN": 1.19, "PBEsol": 1.03, "RPBE": 0.98}}, "lowest_route_along_[11-1]": {"hops_in_a_repeat": 17, "repeat_A": {"[1-10]": 0.0, "[11-1]": 7.08}, "highest_hop": 3, "migration_barrier_eV": {"r²SCAN": 1.09, "PBEsol": 0.99, "RPBE": 0.93}}}], "result": {"in the perfect crystal": {"migration_barrier_eV": {"r²SCAN": 1.11, "PBEsol": 1.14, "RPBE": 0.96}}, "along [1-10]": {"migration_barrier_eV": {"r²SCAN": 1.19, "PBEsol": 1.03, "RPBE": 0.98}}, "along [11-1]": {"migration_barrier_eV": {"r²SCAN": 1.09, "PBEsol": 0.99, "RPBE": 0.93}}, "segregation_energy_eV_negative_if_bound": {"r²SCAN": -0.34, "PBEsol": -0.14, "RPBE": -0.15}, "easiest_top_over_the_lowest_state_in_the_perfect_crystal_eV": {"r²SCAN": 0.76, "PBEsol": 0.85, "RPBE": 0.79}, "easiest_direction_less_the_perfect_crystal_eV": {"r²SCAN": -0.01, "PBEsol": -0.15, "RPBE": -0.03}, "agreement": "In PBEsol the migration barrier is lower along the boundary. In r²SCAN and RPBE the difference is within 0.05 eV of zero. They span 0.14 eV, or 93% of the largest.", "with_the_segregation_energy_counted": {"about": "That difference plus the segregation energy is the change in the activation energy of the flux that this defect carries, while it's dilute and in equilibrium with the perfect crystal. A strongly bound one soon fills its sites, and then gains less. Another defect may carry more.", "easiest_direction_less_the_perfect_crystal_eV": {"r²SCAN": -0.35, "PBEsol": -0.3, "RPBE": -0.17}, "agreement": "The methods agree on the sign. In r²SCAN, PBEsol and RPBE that flux has a lower activation energy along the boundary. They span 0.18 eV, or 51% of the largest."}, "log10_rates": {"about": "The common logarithm of (kT/h) exp(−E/kT), per second, with that migration barrier as E. The prefactor is assumed, and entropies and correlation are left out, so it may be off by a few powers of ten. It's for a defect that is already there.", "at_100_C": {"easiest direction": {"r²SCAN": -1.8, "PBEsol": -0.5, "RPBE": 0.3, "spread": 2.1}, "perfect crystal": {"r²SCAN": -2.1, "PBEsol": -2.5, "RPBE": -0.1, "spread": 2.4}}, "at_400_C": {"easiest direction": {"r²SCAN": 5.0, "PBEsol": 5.7, "RPBE": 6.2, "spread": 1.2}, "perfect crystal": {"r²SCAN": 4.8, "PBEsol": 4.6, "RPBE": 6.0, "spread": 1.4}}}}, "structures": {"of": "Ag in place of Al, with one Al vacancy, at the boundary, relaxed in r²SCAN", "cell_A": [[11.5587, 7.0782, 0.0], [-11.5587, 7.0782, 0.0], [0.0, 0.0, 25.6101]], "boundary_at_z_A": 12.81, "symbols": "Sc Sc Sc Sc Sc Sc Sc Sc Sc Sc Al Al Al Al Al Al Al Al Al Al Al Al Al Al Al Al Al Al Al Al Al Al Al Al Al Al Al Al Al Al Sc Sc Sc Sc Sc Sc Sc Sc Sc Sc Sc Sc Sc Sc Sc Sc Sc Sc Sc Sc Sc Sc Sc Sc Sc Sc Sc Sc Sc Sc Sc Sc Sc Sc Sc Sc Sc Sc Sc Sc Sc Sc Sc Sc Sc Sc Sc Sc Sc Sc Al Al Al Al Al Al Al Al Al Al Al Al Al Al Al Al Al Al Al Al Al Al Al Al Al Al Al Al Al Al Al Al Al Al Al Al Al Al Al Al Al Al Al Al Al Al Al Al Al Al Al Al Al Al Al Al Al Al Al Al Al Al Al Al Al Al Al Al Al Al Al Al Al Al Al Al Al Al Al Al Al Al Al Al Al Al Al Al Al Al Al Al Al Al Al Al Al Al Al Al Al Al Al Al Al Al Al Al Al Al Al Al Al Al Al Al Al Al Al Al Al Al Al Al Al Al Al Al Al Al Al Al Al Al Al Al Al Al Al Al Al Al Al Al Al Al Al Al Ag", "lowest_form_A": [[0.0, 2.24, 0.12], [2.96, 2.21, 0.86], [8.6, 2.21, 0.86], [2.88, 4.8, 23.65], [8.68, 4.8, 23.65], [0.0, 9.32, 0.12], [2.96, 9.29, 0.86], [8.6, 9.29, 0.86], [2.88, 11.88, 23.65], [8.68, 11.88, 23.65], [4.39, 4.61, 0.35], [7.17, 4.61, 0.35], [1.48, 4.7, 0.42], [10.07, 4.7, 0.42], [5.78, 2.12, 0.87], [1.39, 7.02, 1.83], [10.17, 7.02, 1.83], [7.18, 6.94, 1.86], [4.37, 6.94, 1.86], [5.78, 4.84, 23.7], [0.0, 4.73, 23.75], [10.0, 0.05, 24.72], [7.21, 0.09, 24.72], [4.35, 0.09, 24.72], [1.56, 0.05, 24.72], [4.39, 11.69, 0.35], [7.17, 11.69, 0.35], [1.48, 11.78, 0.42], [10.07, 11.78, 0.42], [5.78, 9.2, 0.87], [1.39, 14.1, 1.83], [10.17, 14.1, 1.83], [7.18, 14.02, 1.86], [4.37, 14.02, 1.86], [5.78, 11.91, 23.7], [0.0, 11.81, 23.75], [10.0, 7.13, 24.72], [7.21, 7.17, 24.72], [4.35, 7.17, 24.72], [1.56, 7.13, 24.72], [5.78, 4.57, 2.78], [0.0, 4.62, 2.78], [8.68, 6.97, 4.36], [2.88, 6.97, 4.36], [0.0, 2.26, 5.98], [5.78, 2.24, 6.0], [2.9, 4.62, 7.76], [8.67, 4.62, 7.77], [5.78, 6.96, 9.35], [0.01, 6.99, 9.4], [8.68, 2.28, 10.85], [2.88, 2.28, 10.85], [-0.02, 4.82, 12.92], [8.62, 4.86, 13.67], [2.95, 4.84, 13.66], [5.8, 2.56, 15.59], [-0.01, 2.45, 15.59], [2.88, 0.11, 17.19], [8.65, 0.1, 17.14], [0.0, 4.81, 18.77], [5.78, 4.84, 18.81], [8.66, 2.47, 20.57], [2.89, 2.47, 20.57], [5.78, 0.13, 22.14], [0.0, 0.1, 22.21], [5.78, 11.64, 2.78], [0.0, 11.7, 2.78], [8.68, 14.05, 4.36], [2.88, 14.05, 4.36], [0.0, 9.34, 5.98], [5.78, 9.32, 6.0], [2.89, 11.7, 7.75], [8.67, 11.7, 7.75], [5.78, 14.04, 9.33], [-0.01, 14.06, 9.4], [8.66, 9.37, 10.86], [2.9, 9.37, 10.87], [0.03, 11.9, 12.92], [8.5, 11.94, 13.62], [3.05, 11.9, 13.57], [5.78, 9.55, 15.62], [0.01, 9.53, 15.58], [2.88, 7.19, 17.16], [8.68, 7.19, 17.16], [0.0, 11.89, 18.78], [5.78, 11.92, 18.82], [8.67, 9.54, 20.57], [2.89, 9.54, 20.57], [5.78, 7.2, 22.14], [-0.0, 7.17, 22.21], [8.66, 4.57, 2.74], [2.9, 4.57, 2.74], [1.42, 2.22, 3.41], [10.14, 2.22, 3.41], [7.22, 2.2, 3.47], [4.34, 2.2, 3.47], [0.0, 6.98, 4.35], [5.78, 6.96, 4.36], [1.45, 4.62, 5.22], [10.11, 4.62, 5.22], [7.23, 4.62, 5.23], [4.34, 4.62, 5.23], [8.68, 2.26, 5.99], [2.88, 2.26, 5.99], [4.33, 6.96, 6.86], [7.23, 6.96, 6.86], [10.12, 6.97, 6.87], [1.44, 6.97, 6.87], [0.0, 4.62, 7.75], [5.78, 4.6, 7.75], [7.23, 2.23, 8.47], [4.33, 2.23, 8.47], [10.13, 2.25, 8.48], [1.43, 2.25, 8.48], [8.65, 6.96, 9.39], [2.91, 6.96, 9.39], [1.49, 4.7, 10.37], [10.07, 4.7, 10.38], [7.2, 4.66, 10.48], [4.36, 4.66, 10.47], [5.77, 2.24, 10.9], [-0.01, 2.35, 10.95], [1.56, 7.02, 11.92], [4.35, 6.97, 11.92], [7.21, 6.98, 11.93], [10.01, 7.03, 11.92], [7.17, 2.47, 13.16], [4.38, 2.42, 13.19], [10.08, 2.37, 13.22], [1.47, 2.36, 13.22], [5.78, 4.95, 13.68], [10.15, 0.04, 14.62], [1.43, 0.03, 14.62], [7.09, 0.1, 14.62], [2.91, 2.48, 15.55], [8.66, 2.48, 15.53], [10.15, 4.85, 16.21], [1.41, 4.84, 16.2], [4.32, 4.86, 16.29], [7.24, 4.87, 16.29], [0.01, 0.08, 17.15], [5.76, 0.12, 17.14], [10.11, 2.45, 18.02], [1.44, 2.45, 18.03], [4.33, 2.46, 18.03], [7.23, 2.46, 18.03], [2.88, 4.82, 18.8], [8.68, 4.82, 18.8], [7.23, 0.12, 19.66], [4.33, 0.12, 19.66], [1.44, 0.1, 19.68], [10.11, 0.1, 19.66], [0.0, 2.46, 20.55], [5.78, 2.49, 20.56], [4.33, 4.86, 21.28], [7.23, 4.86, 21.28], [1.43, 4.83, 21.28], [10.13, 4.83, 21.28], [2.9, 0.12, 22.19], [8.65, 0.12, 22.19], [10.06, 2.38, 23.18], [1.49, 2.38, 23.18], [4.36, 2.42, 23.29], [7.2, 2.42, 23.29], [8.66, 11.65, 2.74], [2.9, 11.65, 2.74], [1.42, 9.3, 3.41], [10.14, 9.3, 3.41], [7.22, 9.28, 3.47], [4.34, 9.28, 3.47], [0.0, 14.06, 4.35], [5.78, 14.04, 4.35], [1.45, 11.7, 5.22], [10.12, 11.7, 5.22], [7.23, 11.69, 5.22], [4.34, 11.69, 5.23], [8.68, 9.33, 5.99], [2.88, 9.34, 5.99], [4.33, 14.04, 6.86], [7.23, 14.04, 6.85], [10.12, 14.05, 6.86], [1.44, 14.05, 6.86], [0.0, 11.7, 7.75], [5.78, 11.68, 7.75], [7.23, 9.31, 8.48], [4.33, 9.31, 8.48], [10.12, 9.33, 8.48], [1.44, 9.33, 8.48], [8.66, 14.04, 9.37], [2.9, 14.04, 9.38], [1.5, 11.78, 10.36], [10.07, 11.78, 10.35], [7.22, 11.76, 10.42], [4.35, 11.77, 10.42], [5.78, 9.39, 10.9], [0.01, 9.43, 10.95], [1.55, 14.11, 11.9], [4.35, 14.09, 11.91], [7.23, 14.09, 11.9], [10.01, 14.11, 11.9], [7.15, 9.44, 13.19], [4.41, 9.42, 13.19], [10.06, 9.46, 13.23], [1.49, 9.44, 13.23], [10.2, 7.12, 14.63], [1.37, 7.1, 14.62], [4.37, 7.17, 14.68], [7.19, 7.18, 14.69], [2.92, 9.6, 15.55], [8.64, 9.6, 15.56], [10.12, 11.93, 16.19], [1.45, 11.94, 16.19], [4.35, 11.96, 16.27], [7.2, 11.94, 16.28], [-0.01, 7.16, 17.14], [5.78, 7.18, 17.18], [10.11, 9.53, 18.03], [1.44, 9.53, 18.03], [4.33, 9.54, 18.05], [7.23, 9.54, 18.05], [2.89, 11.89, 18.78], [8.68, 11.9, 18.78], [7.24, 7.2, 19.67], [4.32, 7.2, 19.67], [1.44, 7.18, 19.67], [10.12, 7.18, 19.67], [-0.0, 9.53, 20.55], [5.78, 9.56, 20.57], [4.33, 11.93, 21.28], [7.23, 11.94, 21.28], [1.43, 11.91, 21.28], [10.13, 11.91, 21.28], [2.9, 7.2, 22.19], [8.66, 7.2, 22.19], [10.06, 9.46, 23.18], [1.49, 9.46, 23.18], [4.36, 9.49, 23.29], [7.2, 9.49, 23.29], [4.36, 0.09, 14.65]], "top_of_the_easiest_route_A": [[0.0, 2.24, 0.12], [2.96, 2.21, 0.86], [8.6, 2.21, 0.86], [2.88, 4.8, 23.65], [8.68, 4.8, 23.65], [0.0, 9.32, 0.12], [2.96, 9.29, 0.86], [8.6, 9.29, 0.86], [2.88, 11.88, 23.65], [8.68, 11.88, 23.65], [4.39, 4.61, 0.35], [7.17, 4.61, 0.35], [1.48, 4.7, 0.42], [10.07, 4.7, 0.42], [5.78, 2.12, 0.87], [1.39, 7.02, 1.83], [10.17, 7.02, 1.83], [7.18, 6.94, 1.86], [4.37, 6.94, 1.86], [5.78, 4.84, 23.7], [0.0, 4.73, 23.75], [10.0, 0.05, 24.72], [7.21, 0.09, 24.72], [4.35, 0.09, 24.72], [1.56, 0.05, 24.72], [4.39, 11.69, 0.35], [7.17, 11.69, 0.35], [1.48, 11.78, 0.42], [10.07, 11.78, 0.42], [5.78, 9.2, 0.87], [1.39, 14.1, 1.83], [10.17, 14.1, 1.83], [7.18, 14.02, 1.86], [4.37, 14.02, 1.86], [5.78, 11.91, 23.7], [0.0, 11.81, 23.75], [10.0, 7.13, 24.72], [7.21, 7.17, 24.72], [4.35, 7.17, 24.72], [1.56, 7.13, 24.72], [5.78, 4.56, 2.78], [0.0, 4.62, 2.78], [8.68, 6.96, 4.36], [2.89, 6.96, 4.36], [-0.0, 2.25, 5.98], [5.78, 2.22, 5.95], [2.9, 4.61, 7.79], [8.67, 4.59, 7.75], [5.76, 6.87, 9.38], [-0.02, 7.0, 9.41], [8.71, 2.34, 10.83], [2.86, 2.28, 10.83], [-0.01, 4.84, 12.95], [8.6, 4.84, 13.73], [2.95, 4.88, 13.7], [5.77, 2.54, 15.54], [-0.01, 2.47, 15.58], [2.88, 0.12, 17.16], [8.67, 0.12, 17.16], [-0.0, 4.83, 18.78], [5.77, 4.85, 18.81], [8.66, 2.48, 20.57], [2.89, 2.48, 20.57], [5.78, 0.14, 22.14], [-0.0, 0.1, 22.21], [5.78, 11.64, 2.78], [0.01, 11.69, 2.78], [8.68, 14.04, 4.36], [2.89, 14.04, 4.36], [0.01, 9.33, 5.97], [5.78, 9.3, 6.02], [2.91, 11.69, 7.77], [8.66, 11.68, 7.78], [5.78, 14.1, 9.4], [0.03, 14.08, 9.39], [8.66, 9.31, 10.85], [2.89, 9.38, 10.86], [-0.03, 11.9, 12.89], [8.59, 11.95, 13.66], [2.94, 11.97, 13.66], [5.78, 9.62, 15.59], [-0.0, 9.55, 15.59], [2.88, 7.2, 17.17], [8.67, 7.2, 17.17], [-0.0, 11.9, 18.79], [5.78, 11.93, 18.81], [8.66, 9.55, 20.57], [2.89, 9.56, 20.57], [5.78, 7.21, 22.14], [-0.0, 7.18, 22.21], [8.66, 4.57, 2.74], [2.9, 4.57, 2.74], [1.42, 2.22, 3.41], [10.14, 2.21, 3.4], [7.23, 2.2, 3.46], [4.33, 2.2, 3.46], [0.0, 6.98, 4.35], [5.78, 6.95, 4.36], [1.45, 4.62, 5.23], [10.12, 4.61, 5.22], [7.23, 4.6, 5.22], [4.32, 4.6, 5.22], [8.69, 2.25, 5.97], [2.88, 2.25, 5.99], [4.34, 6.93, 6.88], [7.24, 6.93, 6.89], [10.13, 6.96, 6.87], [1.44, 6.96, 6.88], [-0.0, 4.62, 7.75], [5.8, 4.56, 7.67], [7.29, 2.16, 8.39], [4.36, 2.24, 8.46], [10.15, 2.26, 8.47], [1.44, 2.25, 8.46], [8.67, 6.9, 9.4], [2.88, 6.97, 9.39], [1.39, 4.68, 10.33], [10.15, 4.71, 10.28], [4.05, 4.82, 10.81], [-0.02, 2.34, 10.95], [1.57, 7.03, 11.9], [4.37, 7.08, 11.99], [7.21, 6.87, 11.92], [9.99, 7.0, 11.91], [7.12, 2.46, 13.07], [4.4, 2.51, 13.06], [10.07, 2.38, 13.22], [1.47, 2.38, 13.22], [5.77, 4.96, 13.63], [10.16, 0.06, 14.63], [1.37, 0.06, 14.63], [4.36, 0.16, 14.67], [7.18, 0.16, 14.66], [2.9, 2.51, 15.52], [8.64, 2.5, 15.53], [10.12, 4.85, 16.24], [1.42, 4.86, 16.22], [4.33, 4.88, 16.29], [7.21, 4.88, 16.29], [-0.01, 0.1, 17.16], [5.78, 0.13, 17.15], [10.1, 2.46, 18.03], [1.44, 2.46, 18.02], [4.33, 2.48, 18.02], [7.22, 2.48, 18.02], [2.88, 4.83, 18.8], [8.67, 4.83, 18.8], [7.23, 0.14, 19.66], [4.32, 0.13, 19.66], [1.44, 0.12, 19.67], [10.11, 0.12, 19.68], [-0.0, 2.47, 20.56], [5.78, 2.49, 20.55], [4.33, 4.86, 21.28], [7.23, 4.86, 21.28], [1.43, 4.84, 21.28], [10.12, 4.84, 21.29], [2.9, 0.13, 22.19], [8.65, 0.13, 22.19], [10.06, 2.38, 23.18], [1.49, 2.39, 23.18], [4.36, 2.42, 23.29], [7.2, 2.42, 23.29], [8.66, 11.65, 2.75], [2.91, 11.65, 2.75], [1.43, 9.3, 3.41], [10.14, 9.29, 3.41], [7.22, 9.27, 3.48], [4.34, 9.27, 3.48], [0.0, 14.06, 4.35], [5.78, 14.03, 4.35], [1.46, 11.7, 5.22], [10.11, 11.7, 5.23], [7.23, 11.68, 5.24], [4.34, 11.69, 5.24], [8.68, 9.33, 6.0], [2.89, 9.33, 6.0], [4.34, 14.03, 6.88], [7.22, 14.01, 6.87], [10.12, 14.04, 6.88], [1.45, 14.04, 6.86], [0.02, 11.71, 7.74], [5.79, 11.67, 7.8], [7.22, 9.27, 8.48], [4.34, 9.28, 8.48], [10.12, 9.31, 8.48], [1.44, 9.33, 8.48], [8.64, 14.05, 9.41], [2.93, 14.05, 9.39], [1.5, 11.79, 10.36], [10.03, 11.78, 10.41], [7.19, 11.75, 10.52], [4.37, 11.77, 10.52], [5.78, 9.32, 10.89], [0.02, 9.43, 10.95], [1.56, 14.11, 11.92], [4.36, 14.12, 11.95], [7.21, 14.09, 11.94], [9.99, 14.12, 11.92], [7.16, 9.51, 13.16], [4.4, 9.59, 13.17], [10.06, 9.44, 13.22], [1.49, 9.46, 13.23], [5.77, 12.08, 13.64], [10.16, 7.13, 14.64], [1.38, 7.14, 14.64], [4.37, 7.23, 14.7], [7.18, 7.22, 14.67], [2.9, 9.6, 15.55], [8.65, 9.59, 15.55], [10.13, 11.95, 16.22], [1.42, 11.95, 16.22], [4.33, 11.97, 16.27], [7.22, 11.97, 16.27], [-0.01, 7.18, 17.16], [5.78, 7.21, 17.17], [10.11, 9.54, 18.03], [1.44, 9.54, 18.03], [4.33, 9.56, 18.04], [7.22, 9.56, 18.04], [2.88, 11.91, 18.79], [8.67, 11.91, 18.79], [7.23, 7.21, 19.67], [4.32, 7.21, 19.67], [1.44, 7.2, 19.68], [10.12, 7.2, 19.68], [-0.0, 9.54, 20.56], [5.78, 9.57, 20.56], [4.33, 11.94, 21.28], [7.23, 11.94, 21.28], [1.43, 11.92, 21.28], [10.12, 11.92, 21.28], [2.9, 7.21, 22.19], [8.65, 7.21, 22.19], [10.06, 9.46, 23.18], [1.49, 9.46, 23.18], [4.36, 9.5, 23.29], [7.2, 9.5, 23.29], [6.24, 3.7, 10.22]]}, "run_times": ["search for forms and paths on the learned potential PET-MAD (239 atoms): 2,796 s on 16 vCPUs (AMD EPYC).", "r²SCAN relaxations of forms, paths and saddles in the DFT code, 18 runs (239 atoms): 9 to 91 s each on one H100.", "force constants on the learned potential PET-MAD, from which DFT's optimiser starts, 14 runs (239 atoms): 78 to 600 s each on 8 vCPUs (AMD EPYC, Intel Xeon).", "search for forms and paths on the learned potential PET-MAD, 15 runs (107 to 239 atoms): 3 to 313 s each on 8 vCPUs (AMD EPYC, Intel Xeon).", "r²SCAN single point, with a search for lower electronic states, in the DFT code, 12 runs (239 to 240 atoms): 49 to 79 s each on one H100.", "PBEsol stresses of the perfect crystal, for its lattice, in the DFT code (4 atoms): 5 s on 16 vCPUs (AMD EPYC).", "PBEsol single point, with a search for lower electronic states, in the DFT code, 6 runs (239 to 240 atoms): 26 to 30 s each on one H100.", "RPBE stresses of the perfect crystal, for its lattice, in the DFT code (4 atoms): 5 s on 16 vCPUs (AMD EPYC).", "RPBE single point, with a search for lower electronic states, in the DFT code, 6 runs (239 to 240 atoms): 26 to 43 s each on one H100.", "r²SCAN relaxations of forms, paths and saddles in the DFT code, 15 runs (107 atoms): 143 to 462 s each on 8 vCPUs (AMD EPYC 9755).", "r²SCAN single point, with a search for lower electronic states, in the DFT code, 11 runs (107 to 108 atoms): 212 to 414 s each on 8 vCPUs (AMD EPYC, AMD EPYC 9755).", "PBEsol single point, with a search for lower electronic states, in the DFT code, 5 runs (107 to 108 atoms): 91 to 128 s each on 8 vCPUs (AMD EPYC, AMD EPYC 9755).", "RPBE single point, with a search for lower electronic states, in the DFT code, 5 runs (107 to 108 atoms): 97 to 135 s each on 8 vCPUs (AMD EPYC, AMD EPYC 9755)."]}